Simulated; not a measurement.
{"material": "P4₂/mnm RuO₂(110) on I4₁/amd YPO₄(110)", "family": "metals on semiconductors and insulators", "design": {"substrate": "YPO4", "film": "RuO2", "fit": 1}, "method": "One abrupt interface between two stoichiometric slabs in vacuum, at 0 K, with the film strained to the substrate. Each crystal was relaxed beforehand in r²SCAN+rVV10 in VASP. The learned potential PET-MAD ranked its faces and endings, and with D3 chose the arrangement, and but for a ferromagnet set the film's thinning and inner displacements and each slab's far face, which DFT holds as they are. r²SCAN+rVV10 in our DFT code (PAW, 480 eV, dipole correction) relaxed up to 6 Å on each side of the interface, and the same atoms of each slab alone, for up to three pairs of endings. The values are those of the pair with the highest work of separation less what its two cuts cost in the potential. Band edges are those of the unstrained bulk crystals in HSE06, plus any spin–orbit shift from r²SCAN in VASP, lined up by the atoms' potentials in each slab's middle, and followed to the interface along any field there.", "check_against_measurements": {"summary": "The barriers were compared with published measurements on 249 pairs, whatever face was measured and with a pair's two barriers related by its measured gap, and were 0.45 eV off for electrons and 0.53 for holes (root mean square), with the largest misses on wide gaps. Their differences between two substrates under one metal beat predicting none, though for electrons only narrowly without the gaps of over 5 eV, but those between two metals on one substrate didn't: they were 0.44 eV off against 0.38, though 70% of those measured at 0.2 eV or more had the right sign. The works were compared with those of 62 pairs, mostly from liquid drops on ceramics or glass and then raised by 28% (the median by which the solid metals' calculated surface energies exceed their liquids' measured surface tensions), and were 0.76 J/m² too high on average, most of all on nitrides, SiC and diamond, and their differences were worse than predicting none (1.04 against 0.54 J/m²). The dipole is unchecked. Where two metals' barriers were calculated to differ by 0.65 eV or more, the measured difference was typically a third of that, so a ranking of metals is the calculation's, and may not hold in real contacts. The 25 electron barriers that were calculated at 0.6 eV or less, with 1.5 eV or more for holes, were 0.5 eV too low on average. About a fifth of the library was added after this comparison: most of its magnets, ordered alloys and semimetals, every crystal of over 24 atoms, and those with Pr, Nd or a noble gas. Eleven electron barriers with those metals, seven of them Cr's, were then 0.77 eV off, or 0.43 without Cr on BN, which was 2.2 eV too low. Three more were stopped unfinished.", "properties": {"electron barrier": {"bar": "missed, with an error in a change of substrate of 0.63 eV, against a bar of 0.40 and 1.31 for predicting no change", "least_change_taken_as_resolved": "0.65 eV"}, "hole barrier": {"bar": "missed, with an error in a change of substrate of 0.80 eV, against a bar of 0.40 and 1.71 for predicting no change", "least_change_taken_as_resolved": "0.8 eV"}}, "failed": {"a barrier's change between two metals on one substrate": "an error of 0.44 eV, against a bar of 0.40 and 0.38 for predicting no change", "work of separation": "an error in a change of 1.04 J/m², against a bar of 0.45 and 0.54 for predicting no change"}}, "known_limit": "Against measurements of liquid metals on crystals with a gap, this method's works of separation did worse than predicting no change. They are those of ideal, clean faces, and can be many times the measured ones, above all on diamond, SiC and nitrides.", "warnings": ["Nothing tests whether the two crystals would react, or whether this interface could be grown. Other faces, endings or oxygen contents can give very different values."], "substrate": {"formula": "YPO4", "space_group": "I4_1/amd", "lattice_lengths_A": [6.861, 6.861, 6.022], "face": "(110)", "cells_in_the_ending": 1, "outer_planes_before_relaxing": "O₂, YP at 0.9 Å, O₂ at 1.7 Å, O₂ at 2.4 Å", "hse06_gap_eV": 7.87, "spin_orbit_coupling_included": true, "bare_ionisation_energy_eV": 8.97, "bare_electron_affinity_eV": 1.1}, "film": {"formula": "RuO2", "space_group": "P4_2/mnm", "lattice_lengths_A": [4.469, 4.469, 3.11], "face": "(110)", "cells_in_the_ending": 1, "outer_planes_before_relaxing": "O, Ru₂O₂ at 1.2 Å, O at 2.5 Å", "bare_work_function_eV": 5.53}, "fit": "3 cells of RuO₂(110) on 2 of YPO₄(110), with [1-10] along [001], in 58.4 Å² and 168 atoms; the film is strained by +4.0% and −4.7% in the plane and −0.6% along its normal", "values": {"electron_barrier_eV": 5.11, "hole_barrier_eV": 2.76, "work_of_separation_J_per_m2": 0.94, "shortest_distance_across_A": 2.18, "interface_dipole_eV": -0.68}, "standard_errors": {}, "definitions": {"electron_barrier_eV": "The substrate's conduction edge less the Fermi level.", "hole_barrier_eV": "The Fermi level less the substrate's valence edge.", "work_of_separation_J_per_m2": "The energy to part the interface into two relaxed slabs, with the film still strained.", "shortest_distance_across_A": "The shortest distance between an atom of the substrate and one of the film.", "interface_dipole_eV": "How far joining raises the film's levels against the substrate's, from where a common vacuum level puts them."}, "search": ["the learned potential PET-MAD, with D3's dispersion, relaxed 32 placings, and has a work of separation of 0.89 J/m² for this one", "YPO₄ ends, before relaxing and in one cell of its face, in O₂, YP at 0.9 Å, O₂ at 1.7 Å, O₂ at 2.4 Å", "RuO₂ ends, before relaxing and in one cell of its face, in O, Ru₂O₂ at 1.2 Å, O at 2.5 Å"], "other_endings": [], "bonding": "shortest distance across 2.18 Å (Ru–O, the film's atom first); contacts within 1.17 times their covalent radii and 0.7 Å of both atoms' shortest: Ru–O 3.4 per nm² at 2.18–2.19 Å, O–Y 3.4 per nm² at 2.36–2.38 Å", "structure": {"cell_A": [[3.175, 5.117, 0.0], [-8.244, 5.117, 0.0], [0.0, 0.0, 44.8]], "symbols": "O O Y P O O O O Y P O O O O Y P O O O O Y P O O O O Y P O O O O Y P O O O O Y P O O O O Y P O O O O Y P O O O O Y P O O O O Y P O O O O Y P O O O O Y P O O O O Y P O O O O Y P O O O O Y P O O O Ru Ru O O O O Ru Ru O O O O Ru Ru O O O O Ru Ru O O O O Ru Ru O O O O Ru Ru O O O O Ru Ru O O O O Ru Ru O O O O Ru Ru O O O O Ru Ru O O O O Ru Ru O O O O Ru Ru O O O", "substrate_atoms": 96, "positions_from_the_learned_potential_A": [[-3.74, 6.37, 6.56], [-1.32, 3.86, 6.55], [-5.39, 5.11, 7.56], [-1.27, 2.56, 7.36], [-5.08, 7.4, 8.25], [0.0, 2.84, 8.26], [-7.0, 5.46, 9.07], [1.93, 4.77, 9.08], [1.59, 2.56, 9.89], [-0.0, 0.0, 9.92], [-0.21, 1.26, 10.77], [-4.86, 8.97, 10.76], [0.53, 3.85, 11.48], [-5.6, 6.38, 11.48], [-1.27, 2.56, 12.34], [-5.39, 5.12, 12.34], [-0.91, 4.75, 13.19], [-4.16, 5.48, 13.19], [-5.43, 8.04, 13.91], [0.36, 2.19, 13.91], [-0.0, 0.0, 14.76], [1.59, 2.56, 14.76], [1.37, 3.82, 15.62], [-6.44, 6.41, 15.62], [-3.58, 6.41, 16.34], [-1.49, 3.82, 16.34], [-5.39, 5.12, 17.19], [-1.27, 2.56, 17.19], [-5.03, 7.31, 18.04], [-0.04, 2.92, 18.04], [-7.02, 5.48, 18.77], [1.95, 4.75, 18.77], [1.59, 2.56, 19.62], [-0.0, 0.0, 19.62], [-0.22, 1.27, 20.45], [-4.85, 8.97, 20.48], [0.53, 3.85, 21.16], [-5.62, 6.37, 21.24], [-1.27, 2.56, 22.04], [-5.39, 5.11, 22.11], [-0.92, 4.79, 22.84], [-4.15, 5.51, 22.95], [-5.43, 7.76, 23.77], [0.33, 1.86, 23.49], [3.0, 4.86, 24.49], [1.42, 2.39, 24.45], [1.02, 3.76, 24.91], [-6.82, 6.33, 25.5], [-1.21, 1.25, 6.56], [-3.85, 8.97, 6.55], [0.32, 5.11, 7.56], [-3.8, 7.67, 7.36], [-2.54, 2.28, 8.25], [-2.53, 7.95, 8.26], [-1.29, 5.46, 9.07], [-3.78, 4.77, 9.08], [-4.12, 2.56, 9.89], [-2.54, 5.12, 9.92], [-2.74, 6.38, 10.77], [-2.33, 3.85, 10.76], [-5.18, 3.85, 11.48], [0.11, 6.38, 11.48], [-3.8, 7.67, 12.34], [0.32, 5.12, 12.34], [-6.62, 4.75, 13.19], [1.55, 5.48, 13.19], [-2.89, 2.92, 13.91], [-2.17, 7.31, 13.91], [-2.53, 5.12, 14.76], [-0.95, 7.67, 14.76], [-4.34, 3.82, 15.62], [-0.73, 6.41, 15.62], [-1.05, 1.3, 16.34], [-4.02, 8.94, 16.34], [0.32, 5.12, 17.19], [-3.8, 7.67, 17.19], [-2.49, 2.19, 18.04], [-2.57, 8.04, 18.04], [-1.31, 5.48, 18.77], [-3.76, 4.75, 18.77], [-0.95, 7.67, 19.62], [-2.53, 5.12, 19.62], [-2.75, 6.38, 20.48], [-2.31, 3.85, 20.45], [-5.16, 3.86, 21.24], [0.11, 6.39, 21.17], [-3.8, 7.67, 22.07], [0.32, 5.12, 22.01], [-6.62, 4.7, 22.96], [1.56, 5.46, 22.83], [-2.85, 3.25, 23.53], [-2.15, 7.56, 23.76], [-2.36, 5.36, 24.51], [-3.96, 2.73, 24.47], [-4.02, 3.92, 25.51], [-0.38, 6.5, 24.98], [-4.12, 4.23, 38.25], [-2.53, 6.79, 37.01], [-5.49, 5.08, 37.18], [-4.49, 6.69, 37.14], [-3.31, 8.59, 37.14], [-4.12, 4.23, 35.91], [-2.53, 6.79, 35.13], [-4.12, 4.23, 33.98], [-3.9, 7.64, 33.95], [-6.09, 4.12, 33.96], [-4.89, 6.05, 33.96], [-2.53, 6.79, 32.76], [-4.12, 4.23, 32.03], [-2.54, 6.79, 30.82], [-5.49, 5.08, 30.81], [-4.51, 6.68, 30.82], [-3.3, 8.6, 30.83], [-4.13, 4.24, 29.6], [-2.54, 6.8, 28.9], [-4.12, 4.19, 27.67], [-3.89, 7.65, 27.64], [-6.07, 4.13, 27.59], [-4.88, 6.04, 27.62], [-2.59, 6.63, 26.49], [-6.87, 5.94, 38.25], [-5.28, 8.49, 37.01], [0.0, 1.67, 37.18], [1.0, 3.28, 37.14], [2.18, 5.18, 37.14], [-6.87, 5.93, 35.91], [-5.28, 8.49, 35.13], [-6.87, 5.93, 33.98], [1.59, 4.23, 33.95], [-0.59, 0.71, 33.96], [0.6, 2.63, 33.96], [-5.28, 8.49, 32.76], [-6.87, 5.93, 32.03], [-5.27, 8.49, 30.82], [0.02, 1.66, 30.83], [1.0, 3.26, 30.83], [2.2, 5.19, 30.85], [-6.86, 5.91, 29.59], [-5.26, 8.51, 28.89], [-6.83, 5.99, 27.65], [1.6, 4.27, 27.7], [-0.58, 0.76, 27.63], [0.62, 2.66, 27.74], [-5.17, 8.69, 26.5], [-1.37, 2.53, 38.25], [0.22, 5.08, 37.01], [-2.74, 3.38, 37.18], [-1.74, 4.98, 37.14], [-0.56, 6.88, 37.14], [-1.37, 2.52, 35.91], [0.22, 5.08, 35.13], [-1.37, 2.52, 33.98], [-1.16, 5.93, 33.95], [-3.34, 2.41, 33.96], [-2.15, 4.34, 33.96], [0.22, 5.08, 32.76], [-1.37, 2.52, 32.03], [0.22, 5.08, 30.85], [-2.76, 3.38, 30.83], [-1.76, 4.97, 30.84], [-0.56, 6.9, 30.84], [-1.37, 2.52, 29.67], [0.23, 5.1, 28.97], [-1.36, 2.54, 27.81], [-1.16, 5.91, 27.73], [-3.32, 2.39, 27.72], [-2.16, 4.31, 27.71], [0.15, 4.99, 26.74]], "relaxed_positions_A": [[-3.74, 6.37, 6.56], [-1.32, 3.86, 6.55], [-5.39, 5.11, 7.56], [-1.27, 2.56, 7.36], [-5.08, 7.4, 8.25], [0.0, 2.84, 8.26], [-7.0, 5.46, 9.07], [1.93, 4.77, 9.08], [1.59, 2.56, 9.89], [-0.0, 0.0, 9.92], [-0.21, 1.26, 10.77], [-4.86, 8.97, 10.76], [0.53, 3.85, 11.48], [-5.6, 6.38, 11.48], [-1.27, 2.56, 12.34], [-5.39, 5.12, 12.34], [-0.91, 4.75, 13.19], [-4.16, 5.48, 13.19], [-5.43, 8.04, 13.91], [0.36, 2.19, 13.91], [0.0, 0.0, 14.76], [1.59, 2.56, 14.76], [1.37, 3.82, 15.62], [-6.44, 6.41, 15.62], [-3.58, 6.41, 16.34], [-1.49, 3.82, 16.34], [-5.39, 5.12, 17.19], [-1.27, 2.56, 17.19], [-5.03, 7.31, 18.04], [-0.04, 2.92, 18.04], [-7.02, 5.48, 18.77], [1.95, 4.75, 18.77], [1.59, 2.56, 19.62], [0.0, 0.0, 19.62], [-0.22, 1.27, 20.45], [-4.85, 8.97, 20.48], [0.53, 3.84, 21.18], [-5.63, 6.37, 21.24], [-1.27, 2.56, 22.04], [-5.39, 5.11, 22.11], [-0.93, 4.78, 22.85], [-4.16, 5.51, 22.95], [-5.45, 7.76, 23.77], [0.31, 1.87, 23.52], [3.02, 4.86, 24.48], [1.41, 2.38, 24.46], [1.02, 3.75, 24.95], [-6.8, 6.32, 25.51], [-1.21, 1.25, 6.56], [-3.85, 8.97, 6.55], [0.32, 5.11, 7.56], [-3.8, 7.67, 7.36], [-2.54, 2.28, 8.25], [-2.53, 7.95, 8.26], [-1.29, 5.46, 9.07], [-3.78, 4.77, 9.08], [-4.12, 2.56, 9.89], [-2.54, 5.12, 9.92], [-2.74, 6.38, 10.77], [-2.33, 3.85, 10.76], [-5.18, 3.85, 11.48], [0.11, 6.38, 11.48], [-3.8, 7.67, 12.34], [0.32, 5.12, 12.34], [-6.62, 4.75, 13.19], [1.55, 5.48, 13.19], [-2.89, 2.92, 13.91], [-2.17, 7.31, 13.91], [-2.53, 5.12, 14.76], [-0.95, 7.67, 14.76], [-4.34, 3.82, 15.62], [-0.73, 6.41, 15.62], [-1.05, 1.3, 16.34], [-4.02, 8.94, 16.34], [0.32, 5.12, 17.19], [-3.8, 7.67, 17.19], [-2.49, 2.19, 18.04], [-2.57, 8.04, 18.04], [-1.31, 5.48, 18.77], [-3.76, 4.75, 18.77], [-0.95, 7.67, 19.62], [-2.53, 5.12, 19.62], [-2.75, 6.38, 20.48], [-2.32, 3.85, 20.45], [-5.16, 3.86, 21.24], [0.11, 6.39, 21.18], [-3.8, 7.67, 22.06], [0.31, 5.12, 22.02], [-6.63, 4.71, 22.95], [1.56, 5.46, 22.85], [-2.85, 3.24, 23.54], [-2.16, 7.57, 23.76], [-2.4, 5.36, 24.49], [-3.97, 2.72, 24.47], [-4.03, 3.91, 25.51], [-0.4, 6.48, 24.98], [-4.09, 4.24, 38.25], [-2.49, 6.79, 37.01], [-5.46, 5.09, 37.18], [-4.46, 6.69, 37.14], [-3.28, 8.59, 37.14], [-4.08, 4.23, 35.91], [-2.5, 6.79, 35.13], [-4.08, 4.23, 33.98], [-3.87, 7.64, 33.95], [-6.06, 4.12, 33.97], [-4.86, 6.05, 33.97], [-2.5, 6.79, 32.76], [-4.08, 4.23, 32.04], [-2.5, 6.79, 30.83], [-5.46, 5.08, 30.8], [-4.47, 6.67, 30.82], [-3.27, 8.61, 30.83], [-4.09, 4.25, 29.6], [-2.49, 6.79, 28.9], [-4.09, 4.2, 27.68], [-3.85, 7.66, 27.65], [-6.05, 4.14, 27.62], [-4.84, 6.06, 27.64], [-2.56, 6.61, 26.48], [-6.83, 5.94, 38.25], [-5.24, 8.5, 37.01], [0.04, 1.68, 37.18], [1.04, 3.28, 37.14], [2.22, 5.18, 37.14], [-6.83, 5.94, 35.91], [-5.25, 8.5, 35.13], [-6.83, 5.94, 33.98], [1.63, 4.23, 33.95], [-0.56, 0.71, 33.97], [0.64, 2.64, 33.97], [-5.25, 8.5, 32.76], [-6.83, 5.94, 32.04], [-5.24, 8.49, 30.83], [0.05, 1.67, 30.83], [1.03, 3.26, 30.83], [2.23, 5.2, 30.84], [-6.83, 5.92, 29.59], [-5.23, 8.53, 28.9], [-6.8, 6.0, 27.67], [1.66, 4.26, 27.7], [-0.54, 0.77, 27.62], [0.64, 2.67, 27.74], [-5.15, 8.7, 26.49], [-1.34, 2.53, 38.25], [0.25, 5.08, 37.01], [-2.71, 3.38, 37.18], [-1.71, 4.99, 37.14], [-0.53, 6.89, 37.14], [-1.34, 2.53, 35.91], [0.25, 5.09, 35.13], [-1.34, 2.53, 33.98], [-1.12, 5.94, 33.95], [-3.31, 2.42, 33.97], [-2.11, 4.34, 33.97], [0.25, 5.09, 32.76], [-1.34, 2.53, 32.04], [0.25, 5.09, 30.85], [-2.72, 3.39, 30.83], [-1.73, 4.97, 30.83], [-0.53, 6.91, 30.84], [-1.34, 2.53, 29.67], [0.27, 5.1, 28.97], [-1.33, 2.54, 27.81], [-1.13, 5.93, 27.71], [-3.29, 2.4, 27.73], [-2.12, 4.32, 27.67], [0.23, 5.06, 26.78]], "largest_force_eV_per_A": 0.062}, "run_times": ["structure search with the learned potential PET-MAD and D3 (168 atoms): 420 s on 16 vCPUs (AMD EPYC).", "r²SCAN+rVV10 potentials and edges of a bulk crystal in our DFT code (12 atoms): 15 s on 16 vCPUs (Intel Xeon).", "HSE06 band edges of a bulk crystal in our DFT code (12 atoms): 9 s on 16 vCPUs (AMD EPYC).", "r²SCAN+rVV10 relaxation of a slab in our DFT code, 3 runs (72 to 168 atoms): 68 to 500 s each on 16 vCPUs (AMD EPYC, Intel Xeon).", "r²SCAN+rVV10 single point of a slab in our DFT code, 3 runs (72 to 168 atoms): 39 to 330 s each on 16 vCPUs (AMD EPYC, Intel Xeon)."]}